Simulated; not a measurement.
{"series": "Pairs of O on a site of N with a defect on a site of Si in β-Si3N4, at the charge 0", "what_changes": "the partner", "about": "These values are gathered from the members' own records, and the series may have further members that aren't given here. A pair of members is compared in the methods that have both. The methods disagree on it if two put it in opposite orders, each by more than any stated margin, and it's otherwise too close to tell if one is within that margin. Signs are counted likewise. A percentage is null where the mean size is within the margin. Agreement between methods doesn't show that they're right.", "quantities": [{"quantity": "the relaxation volume, in Å³", "methods_and_checks": ["Plane-wave PAW DFT, from supercells' stresses, with each method on its own lattice. Against measurements, and as a share of their mean size, HSE06 missed the volumes of 12 dopants in Si, Ge, GaAs and diamond by 20% on average, the pressure shifts of 16 levels in Si, Ge, GaAs and InP by 19%, and the traceless dipoles of 6 defects in Si and diamond by 26%, with every clear sign right. Most of those levels' shifts are largely the band's own. No other host was checked, and so no oxide or nitride."], "members": [{"member": "Al on a site of Si", "HSE06": 2.7, "DD-r²SCAN": 2.5, "r²SCAN": 2.7}, {"member": "B on a site of Si", "HSE06": -4.3, "DD-r²SCAN": -4.3, "r²SCAN": -4.4}, {"member": "C on a site of Si", "HSE06": -5.5, "DD-r²SCAN": -5.5, "r²SCAN": -5.5}, {"member": "Mg on a site of Si", "HSE06": 7.9, "DD-r²SCAN": 7.7, "r²SCAN": 7.8}, {"member": "P on a site of Si", "HSE06": 0.1, "DD-r²SCAN": 0.0, "r²SCAN": 0.2}], "agreement": {"margin": 0.7, "all methods": {"on_each_member's_sign": {"agree": 4, "disagree": 0, "too_close_to_tell": 1}, "on_each_pair's_order": {"agree": 10, "disagree": 0}}, "DD-r²SCAN against HSE06": {"on_each_member's_sign": {"agree": 4, "disagree": 0, "too_close_to_tell": 1}, "on_each_pair's_order": {"agree": 10, "disagree": 0}, "mean_difference": -0.1, "mean_absolute_difference_as_percent_of_the_mean_size": 2.4, "mean_absolute_difference_in_changes_between_members_as_percent_of_their_mean_size": 1.8}, "r²SCAN against HSE06": {"on_each_member's_sign": {"agree": 4, "disagree": 0, "too_close_to_tell": 1}, "on_each_pair's_order": {"agree": 10, "disagree": 0}, "mean_difference": -0.02, "mean_absolute_difference_as_percent_of_the_mean_size": 1.5, "mean_absolute_difference_in_changes_between_members_as_percent_of_their_mean_size": 1.5}}}]}